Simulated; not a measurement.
{"formula": "Na2PbCdTe4", "space_group": "I-4", "property": "Bader charges", "method": {"name": "r²SCAN+rVV10, with Bader's analysis of the density", "program": "our DFT code", "known_error": "In our tests on over 100 crystals, our DFT code's and VASP's mean charges of an element differed by 0.01 e in the median, and by about 0.3 e at most, in perchlorates, where our DFT code's match a calculation with all the electrons."}, "notes": ["A Bader charge is not an oxidation state: in a salt it's usually smaller, and in an alloy it also counts how the atoms share the space.", "Our own script averages the atoms' charges, and gives any maximum of the density on a bond between two like atoms of a non-metal or metalloid to those atoms.", "The values leave out spin–orbit coupling.", "The remaining notes are on the crystal's structure and ground state.", "Without spin–orbit coupling, a narrow gap in r²SCAN+rVV10 of a compound of Sb, Te, Hg or Tl can be too wide as well as too narrow.", "With spin–orbit coupling a gap in r²SCAN+rVV10 is usually too narrow, so it needn't be nearer the real one than the gap without."], "structure": {"cell": {"a": 7.388, "c": 11.106}, "sites": [["Na", "2a", 0, 0, 0], ["Na", "2c", 0, 0.5, 0.25], ["Pb", "2b", 0, 0, 0.5], ["Cd", "2d", 0, 0.5, 0.75], ["Te", "8g", 0.2204, 0.2454, 0.6329]], "relaxed_in": "r²SCAN+rVV10", "starting_structure": "a guess, made by putting other elements into a structure that a learned potential had relaxed, and scaling its cell"}, "values": {"mean_charges_e": {"Na": 0.84, "Pb": 0.66, "Cd": 0.59, "Te": -0.73}, "mean_basin_volumes_Å3": {"Na": 11.7, "Cd": 24.5, "Pb": 29.9, "Te": 56.3}}, "ground_state": {"method": "r²SCAN+rVV10", "program": "our DFT code", "energy_above_hull_meV_per_atom": 159, "magnetic_order": "none"}, "notes_on_the_results": {"notes": ["The remaining notes are on the crystal's structure and ground state.", "The crystal's relaxation began in space group C2 with 8 atoms in the primitive cell, and ended within 0.03 Å of the higher symmetry of space group I-4."]}, "run_times": {"this_property": ["Our DFT code, r²SCAN+rVV10 single point with Bader charges (8 atoms, 5×5×5 k-mesh): 66 s on 4 vCPUs (Intel Xeon)."]}}